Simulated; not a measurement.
{"material": "F-43m GaAs(111)B on P-3m1 La₂O₃(0001)", "family": "junctions of semiconductors and insulators", "design": {"substrate": "La2O3", "film": "GaAs", "fit": 1}, "method": "One abrupt interface between two stoichiometric slabs in vacuum, at 0 K, with the film strained to the substrate. Indices are on the axes of each space group's standard setting. Each crystal was relaxed beforehand in r²SCAN+rVV10 in VASP. The learned potential PET-MAD ranked its faces and endings, and with D3 chose the arrangement, and but for magnetic metals and some other magnets set the film's thinning and inner displacements and each slab's far face, which DFT holds as they are. r²SCAN+rVV10 in our DFT code (PAW, 480 eV, dipole correction) relaxed up to 6 Å on each side of the interface, and the same atoms of each slab alone, for up to three pairs of endings. The values are those of the pair with the highest work of separation less the cost of its two cuts, which is the potential's less what the bare slabs gain in DFT. Band edges are those of the unstrained bulk crystals in HSE06, plus any spin–orbit shift from r²SCAN in VASP, lined up by the atoms' potentials in each slab's middle, and followed to the interface along any field there.", "check_against_measurements": {"summary": "The valence offsets were compared with published measurements on 103 pairs, whatever face was measured, and the conduction offsets on 40, many of them derived from measured gaps. They were 0.91 and 0.93 eV off (root mean square). Half of the valence offsets were within 0.38 eV, but 19 missed by over 1 eV, and the worst by 3.9 eV. Sorted afterwards, those with a face that is said to be made neutral by a partly filled plane, or with a warning of a field, did no better than predicting no change, and those with a gap of over 6 eV were about 1.2 eV off. The work and the dipole are unchecked. About a fifth of the library was added after this comparison: most of its magnets, ordered alloys and semimetals, every crystal of over 24 atoms, and those with Pr, Nd or a noble gas.", "properties": {"valence offset": {"bar": "missed, with a mean error in a change of 0.92 eV, against a bar of 0.35 and 1.76 for predicting no change", "least_change_taken_as_resolved": "0.95 eV"}, "conduction offset": {"bar": "missed, with a mean error in a change of 0.70 eV, against a bar of 0.35 and 1.42 for predicting no change", "least_change_taken_as_resolved": "0.95 eV"}}}, "known_limit": "Our DFT code often warns that a k-mesh, which is shifted off Γ, lacks the crystal's symmetry. For 107 bulk crystals with that warning, the HSE06 gaps were within 0.1 eV of VASP's. Its effect on the slabs is untested.", "warnings": ["Nothing tests how far the two crystals would react in time, or whether this interface could be grown. Other faces, endings or oxygen contents can give very different values."], "caution": "Some of these results are doubtful; see the notes after them.", "substrate": {"formula": "La2O3", "space_group": "P-3m1", "lattice_lengths_A": [3.924, 3.924, 6.077], "face": "(0001)", "cells_in_the_ending": 1, "outer_planes_before_relaxing": "O, La at 0.7 Å, O at 2.1 Å", "on_the_relaxed_bare_face": "each element's outermost atom lies at a depth of 0.0 Å for O and 0.6 Å for La", "hse06_gap_eV": 5.27, "r2scan_rvv10_gap_without_spin_orbit_coupling_eV": 4.18, "spin_orbit_coupling_included": true, "bare_ionisation_energy_eV": 6.37, "bare_electron_affinity_eV": 1.09}, "film": {"formula": "GaAs", "space_group": "F-43m", "lattice_lengths_A": [5.65, 5.65, 5.65], "face": "(111)B", "cells_in_the_ending": 4, "outer_planes_before_relaxing": "Ga, As₄ at 2.4 Å", "on_the_relaxed_bare_face": "each element's outermost atom lies at a depth of 0.0 Å for Ga and 1.0 Å for As", "note": "The lattice lengths are the unstrained crystal's, and the bare levels the strained film's.", "hse06_gap_eV": 1.31, "r2scan_rvv10_gap_without_spin_orbit_coupling_eV": 1.02, "spin_orbit_coupling_included": true, "bare_ionisation_energy_eV": 4.79, "bare_electron_affinity_eV": 3.48}, "fit": "4 cells of GaAs(111)B on 4 of La₂O₃(0001), with [01-1] along [11-20], in 53.3 Å² and 116 atoms; the film is strained by −1.8% and −1.8% in the plane and +0.9% along its normal", "values": {"valence_offset_eV": 2.57, "conduction_offset_eV": -1.39, "work_of_separation_J_per_m2": 0.94, "shortest_distance_across_A": 1.82, "interface_dipole_eV": 1.0, "alignment": "straddling (type I), with the lower conduction edge in GaAs and the higher valence edge in GaAs"}, "standard_errors": {}, "definitions": {"valence_offset_eV": "The film's valence edge less the substrate's.", "conduction_offset_eV": "The film's conduction edge less the substrate's.", "work_of_separation_J_per_m2": "The energy to part the interface into two relaxed slabs, with the film still strained.", "shortest_distance_across_A": "The shortest distance between an atom of the substrate and one of the film.", "interface_dipole_eV": "How far joining raises the film's levels against the substrate's, from where a common vacuum level puts them."}, "search": ["the learned potential PET-MAD, with D3's dispersion, relaxed 32 placings of 2 pairs of endings, and has a work of separation of 1.05 J/m² for this one", "La₂O₃ ends, before relaxing and in one cell of its face, in O, La at 0.7 Å, O at 2.1 Å", "GaAs(111)B is made neutral by a partly filled outer plane, and ends, before relaxing and in 4 cells of its face, in Ga, As₄ at 2.4 Å"], "other_endings": ["in the same DFT with GaAs ending in As₃, Ga₄ at 0.8 Å, which ranks 0.79 J/m² behind: valence offset +0.54 eV, conduction offset −3.43 eV, dipole −0.01 eV and work of separation 0.38 J/m², with a bare ionisation energy of 5.82 eV for GaAs and As–La nearest across (its joined cell's furthest atom, of Ga, moved 0.47 Å; less sure, for a field in a slab, next to no gap in the joined cell and states deep in a bare slab's gap)"], "bonding": "shortest distance across 1.82 Å (Ga–O, the film's atom first); contacts within 1.17 times their covalent radii and 0.7 Å of both atoms' shortest: Ga–O 1.9 per nm² at 1.82 Å, As–La 7.5 per nm² at 3.32–3.71 Å", "structure": {"cell_A": [[7.848, 0.0, 0.0], [-3.924, 6.797, 0.0], [0.0, 0.0, 53.76]], "symbols": "O La O La O O La O La O O La O La O O La O La O O La O La O O La O La O O La O La O O La O La O O La O La O O La O La O O La O La O O La O La O Ga Ga Ga As As As As Ga Ga Ga Ga As As As As Ga Ga Ga Ga As As As As Ga Ga Ga Ga As As As As Ga Ga Ga Ga As As As As Ga Ga Ga Ga As As As As Ga Ga Ga Ga As As As As Ga", "substrate_atoms": 60, "positions_from_the_learned_potential_A": [[-0.0, 2.26, 7.19], [1.96, 1.13, 7.82], [0.0, 0.01, 9.35], [-0.0, 2.26, 10.85], [1.96, 1.13, 11.52], [-0.0, 2.27, 13.29], [1.96, 1.13, 13.94], [0.0, 0.0, 15.44], [-0.0, 2.27, 16.93], [1.96, 1.13, 17.58], [-0.02, 2.28, 19.36], [1.96, 1.13, 20.03], [0.05, 0.02, 21.48], [-0.08, 2.31, 22.98], [1.96, 1.14, 23.68], [-1.96, 5.66, 7.19], [-0.0, 4.53, 7.82], [-1.96, 3.4, 9.35], [-1.96, 5.66, 10.85], [0.0, 4.53, 11.52], [-1.96, 5.66, 13.29], [-0.0, 4.53, 13.94], [-1.96, 3.4, 15.44], [-1.96, 5.66, 16.93], [-0.0, 4.53, 17.58], [-1.96, 5.64, 19.35], [0.01, 4.54, 20.02], [-1.96, 3.41, 21.55], [-1.97, 5.58, 22.98], [-0.03, 4.52, 23.57], [3.92, 2.26, 7.19], [5.88, 1.13, 7.82], [3.93, 0.01, 9.35], [3.92, 2.26, 10.85], [5.89, 1.13, 11.52], [3.92, 2.27, 13.29], [5.89, 1.13, 13.94], [3.92, -0.0, 15.44], [3.92, 2.27, 16.93], [5.89, 1.13, 17.58], [3.94, 2.28, 19.36], [5.89, 1.12, 20.02], [3.87, 0.02, 21.49], [3.99, 2.31, 22.97], [5.88, 1.15, 23.54], [1.96, 5.66, 7.19], [3.92, 4.53, 7.82], [1.96, 3.4, 9.35], [1.96, 5.66, 10.85], [3.93, 4.53, 11.52], [1.96, 5.66, 13.29], [3.92, 4.53, 13.94], [1.96, 3.4, 15.44], [1.96, 5.66, 16.93], [3.92, 4.53, 17.58], [1.96, 5.67, 19.34], [3.91, 4.54, 20.02], [1.96, 3.36, 21.5], [1.95, 5.66, 23.15], [3.94, 4.52, 23.56], [5.88, 3.24, 46.57], [4.08, 0.1, 46.57], [7.69, 0.1, 46.57], [1.96, 5.35, 46.48], [0.28, 2.44, 46.48], [3.64, 2.44, 46.48], [-1.96, 5.68, 46.41], [0.0, 2.29, 44.0], [1.96, 5.67, 44.0], [-1.97, 5.68, 43.91], [3.91, 2.29, 44.0], [3.91, 4.55, 43.1], [1.96, 1.16, 43.1], [5.88, 1.15, 43.13], [0.0, 4.54, 43.1], [1.96, 1.15, 40.67], [3.92, 4.55, 40.67], [-0.01, 4.55, 40.67], [5.88, 1.15, 40.67], [-1.97, 3.42, 39.83], [3.92, 0.02, 39.83], [-0.01, 0.02, 39.83], [1.96, 3.42, 39.83], [3.92, 0.02, 37.38], [-1.97, 3.42, 37.38], [1.96, 3.42, 37.38], [-0.01, 0.02, 37.38], [-0.01, 2.28, 36.54], [1.96, 5.68, 36.54], [-1.97, 5.68, 36.54], [3.92, 2.28, 36.54], [1.96, 5.68, 34.09], [-0.01, 2.28, 34.09], [3.92, 2.28, 34.09], [-1.97, 5.68, 34.09], [1.96, 1.15, 33.24], [3.92, 4.55, 33.24], [-0.01, 4.55, 33.24], [5.88, 1.15, 33.24], [3.92, 4.55, 30.8], [1.96, 1.15, 30.8], [5.88, 1.15, 30.8], [-0.01, 4.55, 30.8], [3.93, 0.01, 30.0], [-1.97, 3.41, 29.83], [1.96, 3.42, 30.0], [7.84, 0.01, 30.01], [-1.96, 3.41, 27.27], [0.1, 6.75, 27.59], [3.82, 6.75, 27.59], [1.96, 3.53, 27.58], [1.96, 5.68, 26.48], [0.09, 2.23, 26.62], [3.84, 2.23, 26.62], [-1.96, 5.78, 26.63], [1.97, 1.14, 25.49]], "relaxed_positions_A": [[-0.0, 2.26, 7.19], [1.96, 1.13, 7.82], [0.0, 0.01, 9.35], [-0.0, 2.26, 10.85], [1.96, 1.13, 11.52], [0.0, 2.27, 13.29], [1.96, 1.13, 13.94], [0.0, 0.0, 15.44], [0.0, 2.27, 16.93], [1.96, 1.13, 17.58], [-0.02, 2.28, 19.37], [1.96, 1.13, 20.02], [0.06, 0.04, 21.49], [-0.06, 2.3, 22.96], [1.96, 1.14, 23.67], [-1.96, 5.66, 7.19], [-0.0, 4.53, 7.82], [-1.96, 3.4, 9.35], [-1.96, 5.66, 10.85], [0.0, 4.53, 11.52], [-1.96, 5.66, 13.29], [0.0, 4.53, 13.94], [-1.96, 3.4, 15.44], [-1.96, 5.66, 16.93], [0.0, 4.53, 17.58], [-1.96, 5.64, 19.36], [0.01, 4.54, 20.03], [-1.96, 3.41, 21.54], [-1.96, 5.6, 22.96], [-0.02, 4.52, 23.51], [3.92, 2.26, 7.19], [5.88, 1.13, 7.82], [3.93, 0.01, 9.35], [3.92, 2.26, 10.85], [5.89, 1.13, 11.52], [3.92, 2.27, 13.29], [5.89, 1.13, 13.94], [3.92, 0.0, 15.44], [3.92, 2.27, 16.93], [5.89, 1.13, 17.58], [3.94, 2.28, 19.37], [5.89, 1.12, 20.03], [3.86, 0.03, 21.49], [3.98, 2.3, 22.95], [5.88, 1.16, 23.5], [1.96, 5.66, 7.19], [3.92, 4.53, 7.82], [1.96, 3.4, 9.35], [1.96, 5.66, 10.85], [3.93, 4.53, 11.52], [1.96, 5.66, 13.29], [3.92, 4.53, 13.94], [1.96, 3.4, 15.44], [1.96, 5.66, 16.93], [3.92, 4.53, 17.58], [1.96, 5.67, 19.37], [3.91, 4.54, 20.03], [1.96, 3.33, 21.5], [1.96, 5.67, 23.17], [3.94, 4.52, 23.51], [5.88, 3.23, 46.59], [4.08, 0.1, 46.59], [7.69, 0.1, 46.59], [1.96, 5.35, 46.5], [0.28, 2.44, 46.5], [3.64, 2.44, 46.5], [-1.96, 5.68, 46.43], [0.01, 2.28, 44.03], [1.96, 5.67, 44.03], [-1.96, 5.68, 43.94], [3.91, 2.29, 44.02], [3.92, 4.54, 43.13], [1.96, 1.16, 43.13], [5.89, 1.15, 43.15], [0.01, 4.54, 43.13], [1.96, 1.15, 40.7], [3.92, 4.55, 40.7], [-0.0, 4.55, 40.7], [5.88, 1.15, 40.7], [-1.96, 3.41, 39.85], [3.92, 0.01, 39.85], [-0.0, 0.01, 39.85], [1.96, 3.41, 39.85], [3.92, 0.01, 37.4], [-1.96, 3.41, 37.4], [1.96, 3.41, 37.4], [-0.0, 0.01, 37.4], [-0.0, 2.28, 36.56], [1.96, 5.68, 36.56], [-1.96, 5.68, 36.56], [3.92, 2.28, 36.56], [1.96, 5.68, 34.11], [-0.0, 2.28, 34.11], [3.92, 2.28, 34.11], [-1.96, 5.68, 34.11], [1.96, 1.15, 33.27], [3.92, 4.55, 33.27], [-0.0, 4.55, 33.27], [5.88, 1.15, 33.27], [3.92, 4.55, 30.82], [1.96, 1.15, 30.82], [5.88, 1.15, 30.82], [-0.0, 4.55, 30.82], [3.93, 0.01, 30.03], [-1.96, 3.41, 29.84], [1.96, 3.42, 30.02], [7.84, 0.01, 30.02], [-1.96, 3.41, 27.28], [0.1, 6.75, 27.62], [3.82, 6.75, 27.61], [1.96, 3.53, 27.61], [1.96, 5.68, 26.49], [0.09, 2.22, 26.66], [3.83, 2.23, 26.66], [-1.96, 5.78, 26.67], [1.97, 1.14, 25.49]], "largest_force_eV_per_A": 0.05}, "notes_on_the_results": {"warnings": ["Alone, the slab of GaAs has states deep in its gap, as a face that isn't fully reconstructed does. Its bare levels, the dipole and the work may therefore be far from a real surface's, and so may the line-up where the crystals hardly bond.", "The joined cell has rearranged, moving an atom of Ga in GaAs by 2.6 Å, and another search could end elsewhere.", "Alone, the slab of GaAs has rearranged, moving an atom of Ga by 2.6 Å, much as in the joined cell. Its bare levels are that slab's, and the work is measured against it."]}, "run_times": ["structure search with the learned potential PET-MAD and D3 (116 atoms): 391 s on 16 vCPUs (AMD EPYC).", "r²SCAN+rVV10 potentials and edges of a bulk crystal in our DFT code, 2 runs (2 to 5 atoms): 6 to 9 s each on 16 vCPUs (AMD EPYC, Intel Xeon).", "HSE06 band edges of a bulk crystal in our DFT code, 2 runs (2 to 5 atoms): 7 to 11 s each on 16 vCPUs (AMD EPYC, Intel Xeon).", "r²SCAN+rVV10 relaxation of a slab in our DFT code, 5 runs (56 to 116 atoms): 39 to 1,321 s each on 16 vCPUs (AMD EPYC, Intel Xeon).", "r²SCAN+rVV10 single point of a slab in our DFT code, 5 runs (56 to 116 atoms): 18 to 307 s each on 16 vCPUs (AMD EPYC, Intel Xeon)."]}